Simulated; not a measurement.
{"series": "Adsorption of the dimethylaminosilanes on Si(111), with one Cl on each top Si atom", "what_changes": "the number of amino groups", "about": "These values are gathered from the members' own records, and the series may have further members that aren't given here. A pair of members is compared in the methods that have both. The methods disagree on it if two put it in opposite orders, each by more than any stated margin, and it's otherwise too close to tell if one is within that margin. Signs are counted likewise. A percentage is null where the mean size is within the margin. Agreement between methods doesn't show that they're right.", "quantities": [{"quantity": "adsorption energy, in eV", "methods_and_checks": ["Plane-wave PAW DFT, with one adsorbate in a periodic slab's cell. A learned potential proposed the poses, r²SCAN+rVV10 relaxed the best, and the other functionals took its lowest structure, which they relaxed again on metals and left as it was elsewhere, so another form may be lower in them. Each value is for the lowest structure found in which the adsorbate stays whole, counted from the clean slab and the free adsorbate, and is negative for binding. A member that reacted in every start, or in effect in its lowest structure, is missing. Reactions weren't searched for and no barrier was calculated, so a member with no remark on a lower product may be only metastable too. Members can also differ in their cell, as each one's coverage shows, and unlike surfaces in their slab's thickness and in how fully they're ended."], "members": [{"member": "SiH4", "note": "0.9 per nm²; no bond to the surface; its class is unchecked against measurements", "r²SCAN+rVV10": -0.14, "rev-vdW-DF2": -0.14, "RPBE-D3": -0.14, "HSE06-D3": -0.18, "ωB97M-V": -0.16}, {"member": "SiH3(NMe2)", "note": "0.9 per nm²; no bond to the surface; its class is unchecked against measurements", "r²SCAN+rVV10": -0.34, "rev-vdW-DF2": -0.34, "RPBE-D3": -0.32, "HSE06-D3": -0.38, "ωB97M-V": -0.37}, {"member": "SiH(NMe2)3", "note": "0.9 per nm²; no bond to the surface; its class is unchecked against measurements; its own record has a doubt", "r²SCAN+rVV10": -0.48, "rev-vdW-DF2": -0.45, "RPBE-D3": -0.45, "HSE06-D3": -0.51}], "agreement": {"margin": 0.05, "all methods": {"on_each_member's_sign": {"agree": 3, "disagree": 0}, "on_each_pair's_order": {"agree": 3, "disagree": 0}}, "rev-vdW-DF2 against r²SCAN+rVV10": {"on_each_member's_sign": {"agree": 3, "disagree": 0}, "on_each_pair's_order": {"agree": 3, "disagree": 0}, "mean_difference": 0.01, "mean_absolute_difference_as_percent_of_the_mean_size": 3.1, "mean_absolute_difference_in_changes_between_members_as_percent_of_their_mean_size": 8.8}, "RPBE-D3 against r²SCAN+rVV10": {"on_each_member's_sign": {"agree": 3, "disagree": 0}, "on_each_pair's_order": {"agree": 3, "disagree": 0}, "mean_difference": 0.0167, "mean_absolute_difference_as_percent_of_the_mean_size": 5.2, "mean_absolute_difference_in_changes_between_members_as_percent_of_their_mean_size": 8.8}, "HSE06-D3 against r²SCAN+rVV10": {"on_each_member's_sign": {"agree": 3, "disagree": 0}, "on_each_pair's_order": {"agree": 3, "disagree": 0}, "mean_difference": -0.0367, "mean_absolute_difference_as_percent_of_the_mean_size": 11.5, "mean_absolute_difference_in_changes_between_members_as_percent_of_their_mean_size": 2.9}, "ωB97M-V against r²SCAN+rVV10": {"on_each_member's_sign": {"agree": 2, "disagree": 0}, "on_each_pair's_order": {"agree": 1, "disagree": 0}, "mean_difference": -0.025, "mean_absolute_difference_as_percent_of_the_mean_size": 10.4, "mean_absolute_difference_in_changes_between_members_as_percent_of_their_mean_size": 5.0}}}]}